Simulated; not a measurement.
{"material": "P6₃/mmc Hf(0001) on P2₁/m V₂O₅(001)", "family": "metals on semiconductors and insulators", "design": {"substrate": "V2O5", "film": "Hf", "fit": 1}, "method": "One abrupt interface between two stoichiometric slabs in vacuum, at 0 K, with the film strained to the substrate. Indices are on the axes of each space group's standard setting. Each crystal was relaxed beforehand in r²SCAN+rVV10 in VASP. The learned potential PET-MAD ranked its faces and endings, and with D3 chose the arrangement, and but for magnetic metals and some other magnets set the film's thinning and inner displacements and each slab's far face, which DFT holds as they are. r²SCAN+rVV10 in our DFT code (PAW, 480 eV, dipole correction) relaxed up to 6 Å on each side of the interface, and the same atoms of each slab alone, for up to three pairs of endings. The values are those of the pair with the highest work of separation less the cost of its two cuts, which is the potential's less what the bare slabs gain in DFT. Band edges are those of the unstrained bulk crystals in HSE06, plus any spin–orbit shift from r²SCAN in VASP, lined up by the atoms' potentials in each slab's middle, and followed to the interface along any field there.", "check_against_measurements": {"summary": "The barriers were compared with published measurements on 249 pairs, whatever face was measured and with a pair's two barriers related by its measured gap, and were 0.45 eV off for electrons and 0.53 for holes (root mean square), with the largest misses on wide gaps. Their differences between two substrates under one metal beat predicting none, though for electrons only narrowly without the gaps of over 5 eV, but those between two metals on one substrate didn't: they were 0.44 eV off against 0.38, though 70% of those measured at 0.2 eV or more had the right sign. The works were compared with those of 62 pairs, mostly from liquid drops on ceramics or glass and then raised by 28% (the median by which the solid metals' calculated surface energies exceed their liquids' measured surface tensions), and were 0.76 J/m² too high on average, most of all on nitrides, SiC and diamond, and their differences were worse than predicting none (1.04 against 0.54 J/m²). The dipole is unchecked. Where two metals' barriers were calculated to differ by 0.65 eV or more, the measured difference was typically a third of that, so a ranking of metals is the calculation's, and may not hold in real contacts. The 25 electron barriers that were calculated at 0.6 eV or less, with 1.5 eV or more for holes, were 0.5 eV too low on average. About a fifth of the library was added after this comparison: most of its magnets, ordered alloys and semimetals, every crystal of over 24 atoms, and those with Pr, Nd or a noble gas. Eleven electron barriers with those metals, seven of them Cr's, were then 0.77 eV off, or 0.43 without Cr on BN, which was 2.2 eV too low. Three more were stopped unfinished.", "properties": {"electron barrier": {"bar": "missed, with an error in a change of substrate of 0.63 eV, against a bar of 0.40 and 1.31 for predicting no change", "least_change_taken_as_resolved": "0.65 eV"}, "hole barrier": {"bar": "missed, with an error in a change of substrate of 0.80 eV, against a bar of 0.40 and 1.71 for predicting no change", "least_change_taken_as_resolved": "0.8 eV"}}, "failed": {"a barrier's change between two metals on one substrate": "an error of 0.44 eV, against a bar of 0.40 and 0.38 for predicting no change", "work of separation": "an error in a change of 1.04 J/m², against a bar of 0.45 and 0.54 for predicting no change"}}, "known_limit": "Against measurements of liquid metals on crystals with a gap, this method's works of separation did worse than predicting no change. They are those of ideal, clean faces, and can be many times the measured ones, above all on diamond, SiC and nitrides.", "warnings": ["Nothing tests how far the two crystals would react in time, or whether this interface could be grown. Other faces, endings or oxygen contents can give very different values."], "caution": "Some of these results are doubtful; see the notes after them.", "substrate": {"formula": "V2O5", "space_group": "P2_1/m", "lattice_lengths_A": [6.248, 3.549, 6.996], "face": "(001)", "cells_in_the_ending": 1, "outer_planes_before_relaxing": "O, VO at 1.5 Å, O₂ at 2.2 Å, V at 2.8 Å", "on_the_relaxed_bare_face": "each element's outermost atom lies at a depth of 0.0 Å for O and 1.5 Å for V", "hse06_gap_eV": 2.83, "r2scan_rvv10_gap_without_spin_orbit_coupling_eV": 1.75, "spin_orbit_coupling_included": false, "bare_ionisation_energy_eV": 9.77, "bare_electron_affinity_eV": 6.94}, "film": {"formula": "Hf", "space_group": "P6_3/mmc", "lattice_lengths_A": [3.183, 3.183, 5.022], "face": "(0001)", "cells_in_the_ending": 1, "outer_planes_before_relaxing": "Hf, Hf at 2.5 Å", "note": "The lattice lengths are the unstrained crystal's, and the bare levels the strained film's.", "bare_work_function_eV": 4.71}, "fit": "8 cells of Hf(0001) on 3 of V₂O₅(001), with [11-20] along [100], in 66.5 Å² and 166 atoms; the film is strained by −1.8% and −3.4% in the plane and +1.0% along its normal", "values": {"electron_barrier_eV": 0.22, "hole_barrier_eV": 2.61, "work_of_separation_J_per_m2": 5.15, "shortest_distance_across_A": 2.02, "interface_dipole_eV": -2.45}, "standard_errors": {"electron_barrier_eV": 0.2, "hole_barrier_eV": 0.2, "interface_dipole_eV": 0.2}, "definitions": {"electron_barrier_eV": "The substrate's conduction edge less the Fermi level.", "hole_barrier_eV": "The Fermi level less the substrate's valence edge.", "work_of_separation_J_per_m2": "The energy to part the interface into two relaxed slabs, with the film still strained.", "shortest_distance_across_A": "The shortest distance between an atom of the substrate and one of the film.", "interface_dipole_eV": "How far joining raises the film's levels against the substrate's, from where a common vacuum level puts them.", "standard_errors": "Rough allowances for tied endings, a field in a slab, charge in r²SCAN's bands or a semimetal's gap on the k-mesh. They aren't statistical, and leave out the method's own error."}, "search": ["the learned potential PET-MAD, with D3's dispersion, relaxed 32 placings, and has a work of separation of 5.16 J/m² for this one", "V₂O₅ ends, before relaxing and in one cell of its face, in O, VO at 1.5 Å, O₂ at 2.2 Å, V at 2.8 Å", "Hf ends, before relaxing and in one cell of its face, in Hf, Hf at 2.5 Å"], "other_endings": [], "bonding": "shortest distance across 2.02 Å (Hf–O, the film's atom first); contacts within 1.17 times their covalent radii and 0.7 Å of both atoms' shortest: Hf–O 33.1 per nm² at 2.02–2.41 Å", "structure": {"cell_A": [[0.0, 6.248, 0.0], [-10.647, 0.0, 0.0], [0.0, 0.0, 46.08]], "symbols": "O O V O O V O O V O O V O O O O V O O V O O V O O V O O O O V O O V O O V O O V O O O O V O O V O O V O O V O O O O V O O V O O V O O V O O O O V O O V O O V O O V O O O O V O O V O O V O O V O O O O V O O V O O V O O V O O O O V O O V O O V O O V O O Hf Hf Hf Hf Hf Hf Hf Hf Hf Hf Hf Hf Hf Hf Hf Hf Hf Hf Hf Hf Hf Hf Hf Hf Hf Hf Hf Hf Hf Hf Hf Hf Hf Hf Hf Hf Hf Hf Hf Hf", "substrate_atoms": 126, "positions_from_the_learned_potential_A": [[-4.43, 1.88, 6.91], [-4.44, 5.88, 8.29], [-4.43, 1.48, 8.42], [-6.21, 1.51, 9.03], [-4.44, 3.38, 9.16], [-4.44, 4.91, 9.71], [-6.21, 5.21, 10.18], [-4.44, 0.82, 10.66], [-6.21, 1.13, 11.1], [-6.21, 2.66, 11.63], [-4.44, 4.53, 11.8], [-6.21, 4.57, 12.41], [-6.21, 0.15, 12.53], [-4.44, 1.95, 13.9], [-6.21, 4.15, 13.91], [-4.44, 5.95, 15.28], [-4.44, 1.55, 15.43], [-6.21, 1.56, 16.03], [-4.44, 3.43, 16.18], [-4.44, 4.97, 16.71], [-6.21, 5.29, 17.19], [-4.44, 0.85, 17.63], [-6.21, 1.16, 18.1], [-6.21, 2.71, 18.63], [-4.44, 4.58, 18.79], [-6.21, 4.58, 19.39], [-6.21, 0.19, 19.53], [-4.44, 1.99, 20.9], [-6.21, 4.18, 20.91], [-4.53, 6.04, 22.46], [-4.46, 1.76, 22.43], [-6.21, 1.56, 23.18], [-4.47, 3.47, 23.24], [-4.49, 5.06, 23.77], [-6.18, 5.15, 24.67], [-4.47, 0.63, 25.15], [-6.23, 1.09, 24.95], [-6.31, 2.68, 25.58], [-4.34, 4.49, 26.91], [-6.41, 4.2, 26.45], [-6.24, 6.09, 27.74], [-6.08, 2.96, 28.04], [-0.88, 1.88, 6.91], [-0.89, 5.88, 8.29], [-0.89, 1.48, 8.42], [-2.66, 1.51, 9.03], [-0.89, 3.38, 9.16], [-0.89, 4.91, 9.71], [-2.66, 5.21, 10.18], [-0.89, 0.82, 10.66], [-2.67, 1.13, 11.1], [-2.66, 2.66, 11.63], [-0.89, 4.53, 11.8], [-2.66, 4.57, 12.41], [-2.66, 0.15, 12.53], [-0.89, 1.95, 13.9], [-2.66, 4.15, 13.91], [-0.89, 5.95, 15.28], [-0.89, 1.55, 15.43], [-2.66, 1.56, 16.03], [-0.89, 3.43, 16.18], [-0.89, 4.97, 16.71], [-2.66, 5.29, 17.19], [-0.89, 0.85, 17.63], [-2.66, 1.16, 18.1], [-2.66, 2.71, 18.63], [-0.89, 4.58, 18.79], [-2.66, 4.58, 19.39], [-2.66, 0.19, 19.53], [-0.89, 1.99, 20.9], [-2.66, 4.18, 20.91], [-0.87, 6.0, 22.54], [-0.88, 1.64, 22.41], [-2.69, 1.5, 23.06], [-0.88, 3.38, 23.22], [-0.88, 4.91, 23.84], [-2.74, 5.24, 24.45], [-0.88, 0.87, 25.06], [-2.68, 1.05, 24.84], [-2.82, 2.68, 25.41], [-0.83, 4.51, 25.8], [-2.56, 4.21, 26.18], [-2.27, 6.06, 27.69], [-2.19, 3.11, 27.82], [-7.98, 1.88, 6.91], [-7.99, 5.88, 8.29], [-7.98, 1.48, 8.42], [-9.76, 1.51, 9.03], [-7.99, 3.38, 9.16], [-7.99, 4.91, 9.71], [-9.76, 5.21, 10.18], [-7.99, 0.82, 10.66], [-9.76, 1.13, 11.1], [-9.76, 2.66, 11.63], [-7.99, 4.53, 11.8], [-9.76, 4.57, 12.41], [-9.76, 0.15, 12.53], [-7.99, 1.95, 13.9], [-9.76, 4.15, 13.91], [-7.99, 5.95, 15.28], [-7.99, 1.55, 15.43], [-9.76, 1.56, 16.03], [-7.99, 3.43, 16.18], [-7.99, 4.97, 16.71], [-9.76, 5.29, 17.19], [-7.99, 0.85, 17.63], [-9.76, 1.16, 18.1], [-9.76, 2.71, 18.63], [-7.99, 4.58, 18.79], [-9.76, 4.58, 19.39], [-9.76, 0.19, 19.53], [-7.99, 1.99, 20.9], [-9.76, 4.18, 20.91], [-7.89, 6.05, 22.51], [-7.97, 1.69, 22.42], [-9.72, 1.53, 23.13], [-7.95, 3.43, 23.24], [-7.91, 4.98, 23.82], [-9.68, 5.24, 24.42], [-7.97, 0.61, 25.19], [-9.74, 1.13, 24.93], [-9.56, 2.74, 25.58], [-8.1, 4.15, 27.37], [-9.62, 4.36, 26.16], [-10.36, 4.66, 27.99], [-10.29, 1.41, 27.95], [-6.91, 4.57, 39.17], [-6.05, 3.01, 36.71], [-6.9, 4.58, 34.13], [-6.04, 2.99, 31.7], [-6.86, 4.57, 29.19], [-4.25, 3.01, 39.17], [-3.39, 1.45, 36.71], [-4.24, 3.02, 34.13], [-3.46, 1.43, 31.22], [-4.13, 3.06, 28.66], [-6.91, 1.45, 39.17], [-6.05, 6.14, 36.71], [-6.9, 1.46, 34.13], [-6.07, 6.15, 31.67], [-6.72, 1.36, 29.09], [-4.25, 6.14, 39.17], [-3.39, 4.57, 36.71], [-4.24, 6.14, 34.13], [-3.52, 4.58, 31.29], [-4.21, 6.04, 28.43], [-1.58, 4.57, 39.17], [-0.73, 3.01, 36.71], [-1.58, 4.58, 34.13], [-0.72, 2.98, 31.48], [-1.5, 4.6, 29.12], [-9.57, 3.01, 39.17], [-8.71, 1.45, 36.71], [-9.57, 3.02, 34.13], [-8.66, 1.49, 31.56], [-9.43, 3.01, 28.93], [-1.58, 1.45, 39.17], [-0.73, 6.14, 36.71], [-1.58, 1.46, 34.13], [-0.76, 6.18, 31.54], [-1.52, 1.42, 28.82], [-9.57, 6.14, 39.17], [-8.71, 4.57, 36.71], [-9.57, 6.14, 34.13], [-8.74, 4.57, 31.59], [-9.53, 6.18, 29.16]], "relaxed_positions_A": [[-4.43, 1.88, 6.91], [-4.44, 5.88, 8.29], [-4.43, 1.48, 8.42], [-6.21, 1.51, 9.03], [-4.44, 3.38, 9.16], [-4.44, 4.91, 9.71], [-6.21, 5.21, 10.18], [-4.44, 0.82, 10.66], [-6.21, 1.13, 11.1], [-6.21, 2.66, 11.63], [-4.44, 4.53, 11.8], [-6.21, 4.57, 12.41], [-6.21, 0.15, 12.53], [-4.44, 1.95, 13.9], [-6.21, 4.15, 13.91], [-4.44, 5.95, 15.28], [-4.44, 1.55, 15.43], [-6.21, 1.56, 16.03], [-4.44, 3.43, 16.18], [-4.44, 4.97, 16.71], [-6.21, 5.29, 17.19], [-4.44, 0.85, 17.63], [-6.21, 1.16, 18.1], [-6.21, 2.71, 18.63], [-4.44, 4.58, 18.79], [-6.21, 4.58, 19.39], [-6.21, 0.19, 19.53], [-4.44, 1.99, 20.9], [-6.21, 4.18, 20.91], [-4.53, 6.03, 22.44], [-4.46, 1.76, 22.43], [-6.21, 1.51, 23.22], [-4.47, 3.46, 23.22], [-4.49, 5.06, 23.77], [-6.19, 5.11, 24.67], [-4.46, 0.57, 25.15], [-6.24, 1.04, 24.98], [-6.32, 2.64, 25.65], [-4.35, 4.45, 26.97], [-6.38, 4.2, 26.44], [-6.19, 6.09, 27.67], [-6.07, 3.01, 28.11], [-0.88, 1.88, 6.91], [-0.89, 5.88, 8.29], [-0.89, 1.48, 8.42], [-2.66, 1.51, 9.03], [-0.89, 3.38, 9.16], [-0.89, 4.91, 9.71], [-2.66, 5.21, 10.18], [-0.89, 0.82, 10.66], [-2.67, 1.13, 11.1], [-2.66, 2.66, 11.63], [-0.89, 4.53, 11.8], [-2.66, 4.57, 12.41], [-2.66, 0.15, 12.53], [-0.89, 1.95, 13.9], [-2.66, 4.15, 13.91], [-0.89, 5.95, 15.28], [-0.89, 1.55, 15.43], [-2.66, 1.56, 16.03], [-0.89, 3.43, 16.18], [-0.89, 4.97, 16.71], [-2.66, 5.29, 17.19], [-0.89, 0.85, 17.63], [-2.66, 1.16, 18.1], [-2.66, 2.71, 18.63], [-0.89, 4.58, 18.79], [-2.66, 4.58, 19.39], [-2.66, 0.19, 19.53], [-0.89, 1.99, 20.9], [-2.66, 4.18, 20.91], [-0.89, 6.01, 22.56], [-0.88, 1.66, 22.42], [-2.71, 1.48, 23.09], [-0.89, 3.38, 23.21], [-0.9, 4.91, 23.85], [-2.76, 5.2, 24.47], [-0.9, 0.83, 25.09], [-2.68, 1.05, 24.85], [-2.86, 2.68, 25.44], [-0.84, 4.45, 25.79], [-2.59, 4.21, 26.21], [-2.3, 5.99, 27.68], [-2.22, 3.11, 27.83], [-7.98, 1.88, 6.91], [-7.99, 5.88, 8.29], [-7.98, 1.48, 8.42], [-9.76, 1.51, 9.03], [-7.99, 3.38, 9.16], [-7.99, 4.91, 9.71], [-9.76, 5.21, 10.18], [-7.99, 0.82, 10.66], [-9.76, 1.13, 11.1], [-9.76, 2.66, 11.63], [-7.99, 4.53, 11.8], [-9.76, 4.57, 12.41], [-9.76, 0.15, 12.53], [-7.99, 1.95, 13.9], [-9.76, 4.15, 13.91], [-7.99, 5.95, 15.28], [-7.99, 1.55, 15.43], [-9.76, 1.56, 16.03], [-7.99, 3.43, 16.18], [-7.99, 4.97, 16.71], [-9.76, 5.29, 17.19], [-7.99, 0.85, 17.63], [-9.76, 1.16, 18.1], [-9.76, 2.71, 18.63], [-7.99, 4.58, 18.79], [-9.76, 4.58, 19.39], [-9.76, 0.19, 19.53], [-7.99, 1.99, 20.9], [-9.76, 4.18, 20.91], [-7.89, 6.05, 22.52], [-7.97, 1.7, 22.43], [-9.72, 1.48, 23.15], [-7.94, 3.42, 23.23], [-7.92, 4.97, 23.82], [-9.69, 5.18, 24.4], [-7.99, 0.57, 25.22], [-9.74, 1.11, 24.95], [-9.55, 2.73, 25.64], [-8.08, 4.2, 27.34], [-9.62, 4.36, 26.13], [-10.37, 4.61, 27.97], [-10.27, 1.36, 27.88], [-6.82, 4.55, 39.14], [-5.96, 2.99, 36.68], [-6.82, 4.56, 34.1], [-5.94, 2.96, 31.69], [-6.89, 4.62, 29.19], [-4.16, 2.99, 39.14], [-3.3, 1.43, 36.68], [-4.16, 3.0, 34.1], [-3.29, 1.43, 31.33], [-4.13, 3.06, 28.75], [-6.82, 1.43, 39.14], [-5.96, 6.11, 36.68], [-6.82, 1.43, 34.1], [-5.92, 6.17, 31.56], [-6.75, 1.32, 29.0], [-4.16, 6.11, 39.14], [-3.3, 4.55, 36.68], [-4.16, 6.12, 34.1], [-3.39, 4.55, 31.44], [-4.22, 6.01, 28.53], [-1.5, 4.55, 39.14], [-0.64, 2.99, 36.68], [-1.5, 4.56, 34.1], [-0.61, 2.92, 31.45], [-1.48, 4.57, 29.14], [-9.48, 2.99, 39.14], [-8.63, 1.43, 36.68], [-9.48, 3.0, 34.1], [-8.53, 1.46, 31.52], [-9.44, 2.96, 28.91], [-1.5, 1.43, 39.14], [-0.64, 6.11, 36.68], [-1.5, 1.43, 34.1], [-0.65, 6.18, 31.52], [-1.52, 1.39, 28.68], [-9.48, 6.11, 39.14], [-8.63, 4.55, 36.68], [-9.48, 6.12, 34.1], [-8.66, 4.54, 31.56], [-9.5, 6.13, 29.11]], "largest_force_eV_per_A": 0.036}, "notes_on_the_results": {"warnings": ["The Fermi level has reached r²SCAN's own conduction band, whose carriers hold it back, so the barriers are less sure. The edges are read just behind the relaxed atoms.", "The joined cell has rearranged, moving an atom of O in V₂O₅ by 2.9 Å, and another search could end elsewhere.", "The crystals have begun to react or mix, and the values include that. These atoms have lost at least half of their shortest bonds to their own crystal, and are bonded to the other: 5 O of V₂O₅ (from V to Hf)."]}, "run_times": ["structure search with the learned potential PET-MAD and D3 (166 atoms): 588 s on 16 vCPUs (AMD EPYC).", "r²SCAN+rVV10 potentials and edges of a bulk crystal in our DFT code (14 atoms): 6 s on 16 vCPUs (AMD EPYC).", "HSE06 band edges of a bulk crystal in our DFT code (14 atoms): 11 s on 16 vCPUs (AMD EPYC).", "r²SCAN+rVV10 relaxation of a slab in our DFT code, 3 runs (40 to 166 atoms): 69 to 1,374 s each on 16 vCPUs (AMD EPYC, Intel Xeon).", "r²SCAN+rVV10 single point of a slab in our DFT code (166 atoms): 643 s on 60 vCPUs (Intel Xeon).", "r²SCAN+rVV10 single point of a slab in our DFT code, 2 runs (40 to 126 atoms): 59 to 230 s each on 16 vCPUs (Intel Xeon)."]}